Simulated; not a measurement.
{"series": "The ideal strength of wurtzite GaN in tension along [0 0 0 1], with a guest on 1 of 6 Ga sites", "what_changes": "the guest", "about": "These values are gathered from the members' own records, and the series may have further members that aren't given here. A pair of members is compared in the methods that have both. The methods disagree on it if two put it in opposite orders, each by more than any stated margin, and it's otherwise too close to tell if one is within that margin. Signs are counted likewise. A percentage is null where the mean size is within the margin. Agreement between methods doesn't show that they're right.", "quantities": [{"quantity": "the peak stress, in GPa", "methods_and_checks": ["The ideal strength is the first peak of the true stress against the engineering strain, along a path that keeps the cell's periodicity and the symmetry that the load leaves. It is an upper bound for a crystal with no defects, and real ones usually fail far below it. But where a guest's first peak comes at under 65% of the strain of the pure host's, its path is followed on, and a clearly higher peak is given in its place, unless the cell keeps a strain of over 5% along the load, or a change in energy of over 0.2 eV, once it's unloaded from there. Each functional followed its own path in VASP 6.6.1 (a patched build), but any value of HSE06's is an estimate from a single point. Earlier instabilities were tested only in the pure host. Values of this sort haven't been checked against measurements."], "members": [{"member": "Al", "r2SCAN": 35.8, "PBEsol": 34.7, "RPBE": 27.5, "HSE06": 36.1}, {"member": "Sc", "r2SCAN": 29.8, "PBEsol": 29.3, "RPBE": 22.9, "HSE06": 30.4}, {"member": "In", "r2SCAN": 30.8, "PBEsol": 30.3, "RPBE": 23.4, "HSE06": 31.5}], "agreement": {"margin": 0.2, "all methods": {"on_each_member's_sign": {"agree": 3, "disagree": 0}, "on_each_pair's_order": {"agree": 3, "disagree": 0}}, "PBEsol against r2SCAN": {"on_each_member's_sign": {"agree": 3, "disagree": 0}, "on_each_pair's_order": {"agree": 3, "disagree": 0}, "mean_difference": -0.7, "mean_absolute_difference_as_percent_of_the_mean_size": 2.2, "mean_absolute_difference_in_changes_between_members_as_percent_of_their_mean_size": 10.0}, "RPBE against r2SCAN": {"on_each_member's_sign": {"agree": 3, "disagree": 0}, "on_each_pair's_order": {"agree": 3, "disagree": 0}, "mean_difference": -7.53, "mean_absolute_difference_as_percent_of_the_mean_size": 23.4, "mean_absolute_difference_in_changes_between_members_as_percent_of_their_mean_size": 23.3}, "HSE06 against r2SCAN": {"on_each_member's_sign": {"agree": 3, "disagree": 0}, "on_each_pair's_order": {"agree": 3, "disagree": 0}, "mean_difference": 0.533, "mean_absolute_difference_as_percent_of_the_mean_size": 1.7, "mean_absolute_difference_in_changes_between_members_as_percent_of_their_mean_size": 6.7}}}, {"quantity": "the peak stress's change from the pure host's, in per cent", "methods_and_checks": ["The ideal strength is the first peak of the true stress against the engineering strain, along a path that keeps the cell's periodicity and the symmetry that the load leaves. It is an upper bound for a crystal with no defects, and real ones usually fail far below it. But where a guest's first peak comes at under 65% of the strain of the pure host's, its path is followed on, and a clearly higher peak is given in its place, unless the cell keeps a strain of over 5% along the load, or a change in energy of over 0.2 eV, once it's unloaded from there. Each functional followed its own path in VASP 6.6.1 (a patched build), but any value of HSE06's is an estimate from a single point. Earlier instabilities were tested only in the pure host. Values of this sort haven't been checked against measurements."], "members": [{"member": "Al", "r2SCAN": 3.4, "PBEsol": 3.4, "RPBE": 5.2}, {"member": "Sc", "r2SCAN": -13.9, "PBEsol": -12.6, "RPBE": -12.2}, {"member": "In", "r2SCAN": -11.0, "PBEsol": -9.8, "RPBE": -10.6}], "agreement": {"margin": 2.0, "all methods": {"on_each_member's_sign": {"agree": 3, "disagree": 0}, "on_each_pair's_order": {"agree": 2, "disagree": 0, "too_close_to_tell": 1}}, "PBEsol against r2SCAN": {"on_each_member's_sign": {"agree": 3, "disagree": 0}, "on_each_pair's_order": {"agree": 3, "disagree": 0}, "mean_difference": 0.833, "mean_absolute_difference_as_percent_of_the_mean_size": 8.8, "mean_absolute_difference_in_changes_between_members_as_percent_of_their_mean_size": 7.5}, "RPBE against r2SCAN": {"on_each_member's_sign": {"agree": 3, "disagree": 0}, "on_each_pair's_order": {"agree": 2, "disagree": 0, "too_close_to_tell": 1}, "mean_difference": 1.3, "mean_absolute_difference_as_percent_of_the_mean_size": 13.8, "mean_absolute_difference_in_changes_between_members_as_percent_of_their_mean_size": 8.1}}}]}